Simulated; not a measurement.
{"series": "Adsorption of the hydrides of Si, P, S and Cl on bare hexagonal La₂O₃(0001)", "what_changes": "the element", "about": "These values are gathered from the members' own records, and the series may have further members that aren't given here. A pair of members is compared in the methods that have both. The methods disagree on it if two put it in opposite orders, each by more than any stated margin, and it's otherwise too close to tell if one is within that margin. Signs are counted likewise. A percentage is null where the mean size is within the margin. Agreement between methods doesn't show that they're right.", "quantities": [{"quantity": "adsorption energy, in eV", "methods_and_checks": ["Plane-wave PAW DFT, with one adsorbate in a periodic slab's cell. A learned potential proposed the poses, r²SCAN+rVV10 relaxed the best, and the other functionals took its lowest structure, which they relaxed again on metals and left as it was elsewhere, so another form may be lower in them. Each value is for the lowest structure found in which the adsorbate stays whole, counted from the clean slab and the free adsorbate, and is negative for binding. A member that reacted in every start, or in effect in its lowest structure, is missing. Reactions weren't searched for and no barrier was calculated, so a member with no remark on a lower product may be only metastable too. Members can also differ in their cell, as each one's coverage shows, and unlike surfaces in their slab's thickness and in how fully they're ended."], "members": [{"member": "SiH4", "note": "0.8 per nm²; Si bonded to the surface's O at 1.81 Å; its class is unchecked against measurements", "r²SCAN+rVV10": -0.57, "rev-vdW-DF2": -0.35, "RPBE-D3": -0.16, "HSE06-D3": -0.8, "ωB97M-V": -0.56}, {"member": "PH3", "note": "0.8 per nm²; P bonded to the surface's La at 3.25 Å; its class is unchecked against measurements", "r²SCAN+rVV10": -0.39, "rev-vdW-DF2": -0.34, "RPBE-D3": -0.33, "HSE06-D3": -0.52, "ωB97M-V": -0.4}, {"member": "H2S", "note": "0.8 per nm²; S bonded to the surface's La at 3.30 Å, hydrogen-bonded; the search also met a lower product of a reaction, at -1.29 eV in r²SCAN+rVV10; its class is unchecked against measurements", "r²SCAN+rVV10": -0.45, "rev-vdW-DF2": -0.37, "RPBE-D3": -0.36, "HSE06-D3": -0.54, "ωB97M-V": -0.38}, {"member": "HCl", "note": "0.8 per nm²; Cl bonded to the surface's La at 3.22 Å; the search also met a lower product of a reaction, at -1.96 eV in r²SCAN+rVV10; its class is unchecked against measurements", "r²SCAN+rVV10": -0.27, "rev-vdW-DF2": -0.22, "RPBE-D3": -0.16, "HSE06-D3": -0.31, "ωB97M-V": -0.27}], "agreement": {"margin": 0.05, "all methods": {"on_each_member's_sign": {"agree": 4, "disagree": 0}, "on_each_pair's_order": {"agree": 2, "disagree": 2, "too_close_to_tell": 2}}, "rev-vdW-DF2 against r²SCAN+rVV10": {"on_each_member's_sign": {"agree": 4, "disagree": 0}, "on_each_pair's_order": {"agree": 3, "disagree": 0, "too_close_to_tell": 3}, "mean_difference": 0.1, "mean_absolute_difference_as_percent_of_the_mean_size": 23.8, "mean_absolute_difference_in_changes_between_members_as_percent_of_their_mean_size": 56.3}, "RPBE-D3 against r²SCAN+rVV10": {"on_each_member's_sign": {"agree": 4, "disagree": 0}, "on_each_pair's_order": {"agree": 2, "disagree": 2, "too_close_to_tell": 2}, "mean_difference": 0.167, "mean_absolute_difference_as_percent_of_the_mean_size": 39.9, "mean_absolute_difference_in_changes_between_members_as_percent_of_their_mean_size": 111.5}, "HSE06-D3 against r²SCAN+rVV10": {"on_each_member's_sign": {"agree": 4, "disagree": 0}, "on_each_pair's_order": {"agree": 5, "disagree": 0, "too_close_to_tell": 1}, "mean_difference": -0.123, "mean_absolute_difference_as_percent_of_the_mean_size": 29.2, "mean_absolute_difference_in_changes_between_members_as_percent_of_their_mean_size": 63.5}, "ωB97M-V against r²SCAN+rVV10": {"on_each_member's_sign": {"agree": 4, "disagree": 0}, "on_each_pair's_order": {"agree": 5, "disagree": 0, "too_close_to_tell": 1}, "mean_difference": 0.0175, "mean_absolute_difference_as_percent_of_the_mean_size": 5.4, "mean_absolute_difference_in_changes_between_members_as_percent_of_their_mean_size": 26.0}}}]}